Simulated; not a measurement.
{"reaction": "MoO2(acac)2 + Si(NH2)3 → MoO(acac)2 + Si(O)(NH2)3", "site": "Si(NH2)3 stands for a K centre, which is a threefold Si with an unpaired electron. The surface is silicon nitride.", "what": "Abstraction. It breaks Mo–O, and makes Si–O.", "abbreviations": {"acac": "acetylacetonate, C5H7O2"}, "about": "In area-selective deposition, unwanted growth often starts at a few sites or flaws of the surface that should stay bare. This is one first reaction at such a site, of a precursor, a fragment of one, an inhibitor, a co-reactant or a by-product. The second reactant is a small molecule that stands for one site of a surface, and its other groups only cap the bonds that would go on into the solid. It's free in the gas, so it lacks the solid's stiffness, crowding and neighbouring sites, and a cap that bends round and binds can set a value or a trend. Each molecule is taken as a monomer, though some dimerise, as many of Al's do. The entropies and rates are those of two free molecules, so they don't give a chance of sticking to a surface. The reaction was listed by rule, so the same pair may react faster in another way, and its molecules may never have been made. A complex may be held by a cap, and needn't be the lowest. Formulas show which atoms were joined at the start, and no multiple bonds.", "method": {"program": "PySCF 2.15.1, in Gaussian basis sets with density fitting. Elements beyond Kr have scalar-relativistic core potentials, and lighter ones no relativity.", "search": "The learned potential OrbMol-v2 searched each molecule's shapes, conformers and spins. It sought the path from random guesses with the bonds half made, and by drawing the free molecules together, and followed each saddle down on both sides. Isomers of one complex are taken to interconvert freely.", "structures": "The lowest few forms of each molecule and the lowest path's saddles were relaxed in ωB97X-D3(BJ), in def2-TZVP with def2-SVP on C and H. So were that path's intermediates, and the reactants' complex and the deepest one where the potential binds them by over 34 kJ/mol, in one whole spin. That functional also gave the harmonic vibrations (by finite differences), the dipoles, the Mayer bond orders and the Hirshfeld charges, whose free atoms are spherical, spin-restricted Hartree–Fock ones. A structure that is marked as repeated is ωB97X-V's instead, as are its vibrations.", "energies": "Single points on those structures in def2-TZVPD, with no counterpoise correction. ωB97M-V is the main method, and each molecule has the spin that is lowest in it. Open shells are unrestricted, and so is a singlet saddle, pair's complex or molecule with a partly filled d shell, where ωB97X-D3(BJ) finds that lower. Those states were tested for stability only in that functional, from which the others start. The d⁰ molecules of Cr, Ru and Os were tested too, unless a doubt says otherwise, but are taken as open shells only where all four functionals prefer that by 8 kJ/mol or more, since exact exchange favours it. Other singlet molecules are restricted and untested. r²SCAN has no exact exchange, and usually puts barriers too low. Spin–orbit coupling is left out, but for the levels of free O, OH and halogen atoms, which are from separate first-order PBE0 runs in our DFT code.", "thermal_terms": "Ideal gases at 1 bar, of rigid rotors with unscaled harmonic vibrations, each in one conformer. The entropy of modes under about 100 cm⁻¹ is damped by Grimme's formula. All the methods share these terms."}, "known_errors": ["Against measurements on small molecules, ωB97M-V missed three of our five marks. Its reaction enthalpies are off by 7 kJ/mol on average (8%) in 27 cases with no transition metal, which passed, and by 20 (24%) in 14 with one, which missed. Its 16 rates of abstraction are off threefold on average, which passed. Its 12 other rates are off twentyfold, and their changes between like cases by 106%, which missed. The worst are its only two of transition metals: Ti(NMe2)4 with NH3 is ten million times too slow, for no known reason, and Fe(CO)4 with H2, which changes spin, 20,000 times too fast. Its 20 activation energies are off by 7 kJ/mol (42%), which missed. In that order CCSD(T), which lacks that Ti case, is off by 6%, 16%, elevenfold, eightfold and 21%. Four more cases have no calculated rate. Nearly all the rates are of silanes and germanes, and none is of Mo, W, Ru, Rh or Ir, nor of an exchange between centres, a silylation, an addition to an oxo or a transfer of O.", "In 47 random cases with a rate, most of them small, a separate search from other random starts gave one over ten times higher in 1 (2%), by 300,000 times, and over ten times lower in 2.", "DFT refines only the potential's lowest saddle for a stage, unless that fails. ", "No site's model was checked against a measurement on a surface. So a small difference between two sites may be chance."], "molecules": {"MoO2(acac)2": {"spin": "singlet", "reacting_bonds": ["Mo–O 1.67 Å, order 2.04"], "charges_e": ["Mo +0.93"], "dipole_D": 7.13, "symmetry_number": 2}, "Si(NH2)3": {"spin": "doublet", "dipole_D": 0.23, "symmetry_number": 3}, "MoO(acac)2": {"spin": "singlet", "charges_e": ["Mo +0.67"], "dipole_D": 3.52, "symmetry_number": 2}, "Si(O)(NH2)3": {"spin": "doublet", "reacting_bonds": ["Si–O 1.67 Å, order 1.16"], "charges_e": ["Si +0.47"], "dipole_D": 2.33, "symmetry_number": 1}}, "reaction_enthalpy_at_298_K_kJ_mol": {"ωB97M-V": -21.8, "PW6B95-D3(BJ)": 7.6, "PBE0-D3(BJ)": 25.5, "r²SCAN-D4": 81.3, "range": "103.1 kJ/mol, 303% of their mean size", "signs": "differ"}, "of_which_zero_point_kJ_mol": 1.0, "reaction_entropy_at_298_K_J_mol_K": 3.5, "ωB97M-V_reaction_free_energy_at_1_bar_kJ_mol": {"100 °C": -23.2, "200 °C": -23.8, "300 °C": -24.3, "400 °C": -24.9}, "paths": [{"whole_spin": "doublet", "tries": 88, "path": "The lowest found, which DFT didn't confirm whole, so it has no rate. A lower one may exist.", "stages": [{"repeated": "So it was repeated in ωB97X-V, which gave any structure and vibrations here.", "no_saddle_in_DFT": "On the potential the free reactants can fall together into the products' complex with no barrier. ωB97X-V single points at 19 places on that approach, from +4 to -381 kJ/mol over those molecules in their lowest spins (with the zero of the first run), rise by 18 kJ/mol, so there may be a barrier of up to about that, but a search from their top found no saddle of this reaction."}]}], "doubts": ["Some of these results are doubtful; see the notes after them."], "notes_on_the_results": {"doubts": ["The pair has a bound form at -380 kJ/mol in ωB97M-V, far under both the free reactants and the products. Unless only a cap holds that, the molecule may stay on the site instead, or react in another way.", "At 100 °C and 1 bar a complex's free energy in ωB97M-V is 283 kJ/mol under both the free reactants' and the products'. So once collisions have cooled it the pair can be held there."]}, "run_times": ["search over shapes, conformers and spins, with the learned potential OrbMol-v2, 2 runs (30 to 31 atoms): 189 to 285 s each on 16 vCPUs (AMD EPYC).", "ωB97X-D3(BJ) relaxations and vibrations, and single points in four functionals, in PySCF (31 atoms): 3,719 s on 32 vCPUs (AMD EPYC).", "search over shapes, conformers and spins, with the learned potential OrbMol-v2, 2 runs (10 to 11 atoms): 23 to 40 s each on 4 vCPUs (AMD EPYC, Intel Xeon).", "ωB97X-D3(BJ) relaxations and vibrations, and single points in four functionals, in PySCF, 2 runs (10 to 11 atoms): 205 to 674 s each on 8 vCPUs (AMD EPYC, Intel Xeon).", "ωB97X-D3(BJ) relaxations and vibrations, and single points in four functionals, in PySCF (30 atoms): 9,639 s on 16 vCPUs (AMD EPYC).", "search for a reaction's path, with the learned potential OrbMol-v2 (41 atoms): 1,880 s on 16 vCPUs (AMD EPYC).", "ωB97X-D3(BJ) single points along a path, and a saddle search from its top, in PySCF (41 atoms): 25,073 s on 32 vCPUs (AMD EPYC).", "ωB97X-V single points along a path, and a saddle search from its top, in PySCF (41 atoms): 35,165 s on 32 vCPUs (AMD EPYC).", "ωB97X-D3(BJ) relaxation of a complex, its vibrations, and single points in four functionals, in PySCF (41 atoms): 29,648 s on 32 vCPUs (AMD EPYC).", "ωB97X-V relaxation of a complex, its vibrations, and single points in four functionals, in PySCF (41 atoms): 41,965 s on 32 vCPUs (AMD EPYC).", "ωB97X-D3(BJ) relaxation of a complex, in PySCF (41 atoms): 40,683 s on 32 vCPUs (Intel Xeon)."]}